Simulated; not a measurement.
{"formula": "Bi3HfNbO9", "space_group": "P2_1", "property": "band gap", "method": {"name": "HSE06, without phonons or spin–orbit coupling, but for the values that name the coupling", "program": "dft"}, "notes": ["HSE06's band edges were sought on its k-mesh, at points where the ground state's bands lie at or near their edges, and where its own levels pointed to a narrower gap. So a place that symmetry doesn't fix is usually taken from those bands, and is only rough.", "The change that spin–orbit coupling makes to the gap is from HSE06 made self-consistent with it.", "HSE06's band edges weren't searched for again with the coupling, so its gap with that may really be narrower.", "Coordinates of k are in the reciprocal axes of the conventional cell."], "caution": "The crystal's structure or ground state is in some doubt; see the notes after the results.", "values": {"band_gap_eV": 4.13, "gap_type": "indirect", "valence_top_at": "near k = (0.5, 0.4, 0)", "conduction_bottom_at": "zone-boundary point k = (0, 0, 0.5)", "least_direct_gap_eV": 4.31, "least_direct_gap_at": "zone-boundary point k = (0, 0, 0.5)", "band_gap_with_spin_orbit_eV": 3.73, "least_direct_gap_with_spin_orbit_eV": 3.94}, "structure": {"cell": {"a": 5.488, "b": 5.557, "c": 13.278, "beta": 101.61}, "sites": [["Bi", "2a", 0.0135, 0, 0.0951], ["Bi", "2a", 0.2584, 0.0148, 0.4967], ["Bi", "2a", 0.4268, 0.9664, 0.8997], ["Hf", "2a", 0.3324, 0.5739, 0.6716], ["Nb", "2a", 0.1615, 0.5738, 0.3249], ["O", "2a", 0.0204, 0.81, 0.6258], ["O", "2a", 0.026, 0.5704, 0.1879], ["O", "2a", 0.0901, 0.2983, 0.6263], ["O", "2a", 0.2282, 0.7738, 0.9984], ["O", "2a", 0.2607, 0.2703, 1.0006], ["O", "2a", 0.3367, 0.6005, 0.8203], ["O", "2a", 0.3361, 0.616, 0.503], ["O", "2a", 0.3509, 0.8874, 0.3324], ["O", "2a", 0.4673, 0.3996, 0.3312]], "relaxed_in": "r²SCAN", "starting_structure": "a guess, made by putting other elements into another crystal's structure, and relaxing or resizing it with learned potentials"}, "ground_state": {"method": "r²SCAN", "program": "dft", "energy_above_hull_meV_per_atom": 2, "band_gap_eV": 3.37, "band_gap_with_spin_orbit_eV": 2.96, "magnetic_order": "none"}, "notes_on_the_results": {"notes": ["The remaining notes are on the crystal's structure and ground state.", "The ground state's band edges weren't searched for again with spin–orbit coupling, so its gap with that may be too wide."], "on_the_method": {"known_error": "In our tests on 35 oxides of early transition metals to which it gave over 4 eV, HSE06's gap was always wider than the measured one, mostly an edge of absorption, by 1.0 eV on average."}}, "run_times": {"this_property": ["HSE06 single point with band energies, 2 runs (28 atoms): 36 s (12 k-points, bands at 3 k-points) and 48 s (18 k-points, bands at 8 k-points) on 16 vCPUs (AMD EPYC).", "HSE06+SOC single point with band energies (28 atoms, 12 k-points, bands at 3 k-points): 3.1 min on 32 vCPUs (AMD EPYC).", "Together these used 2.1 vCPU-hours."]}}